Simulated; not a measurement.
{"reaction": "MoO2Br2 + SiH(NH2)3 → MoH(O)2Br + SiBr(NH2)3", "site": "SiH(NH2)3 stands for a hydride on nitride. The surface is silicon nitride.", "what": "Exchange. It breaks Mo–Br and Si–H, and makes Mo–H and Si–Br.", "about": "In area-selective deposition, unwanted growth often starts at a few sites or flaws of the surface that should stay bare. This is one first reaction at such a site, of a precursor, a fragment of one, an inhibitor, a co-reactant or a by-product. The second reactant is a small molecule that stands for one site of a surface, and its other groups only cap the bonds that would go on into the solid. It's free in the gas, so it lacks the solid's stiffness, crowding and neighbouring sites, and a cap that bends round and binds can set a value or a trend. Each molecule is taken as a monomer, though some dimerise, as many of Al's do. The entropies and rates are those of two free molecules, so they don't give a chance of sticking to a surface. The reaction was listed by rule, so the same pair may react faster in another way, and its molecules may never have been made. A complex may be held by a cap, and needn't be the lowest. Formulas show which atoms were joined at the start, and no multiple bonds.", "method": {"program": "PySCF 2.15.1, in Gaussian basis sets with density fitting. Elements beyond Kr have scalar-relativistic core potentials, and lighter ones no relativity.", "search": "The learned potential OrbMol-v2 searched each molecule's shapes, conformers and spins. It sought the path from random guesses with the bonds half made, and by drawing the free molecules together, and followed each saddle down on both sides. Isomers of one complex are taken to interconvert freely.", "structures": "The lowest few forms of each molecule and the lowest path's saddles were relaxed in ωB97X-D3(BJ), in def2-TZVP with def2-SVP on C and H. So were that path's intermediates, and the reactants' complex and the deepest one where the potential binds them by over 34 kJ/mol, in one whole spin. That functional also gave the harmonic vibrations (by finite differences), the dipoles, the Mayer bond orders and the Hirshfeld charges, whose free atoms are spherical, spin-restricted Hartree–Fock ones. A structure that is marked as repeated is ωB97X-V's instead, as are its vibrations.", "energies": "Single points on those structures in def2-TZVPD, with no counterpoise correction. ωB97M-V is the main method, and each molecule has the spin that is lowest in it. Open shells are unrestricted, and so is a singlet saddle, pair's complex or molecule with a partly filled d shell, where ωB97X-D3(BJ) finds that lower. Those states were tested for stability only in that functional, from which the others start. The d⁰ molecules of Cr, Ru and Os were tested too, unless a doubt says otherwise, but are taken as open shells only where all four functionals prefer that by 8 kJ/mol or more, since exact exchange favours it. Other singlet molecules are restricted and untested. r²SCAN has no exact exchange, and usually puts barriers too low. Spin–orbit coupling is left out, but for the levels of free O, OH and halogen atoms, which are from separate first-order PBE0 runs in our DFT code.", "CCSD(T)": "On restricted Hartree–Fock orbitals with a frozen core, in def2-TZVPP, plus MP2's change on going to def2-QZVPP. It isn't extrapolated to a complete basis. Transition metals' outer s and p shells, and the d shells of Ga to Br and In to I, are correlated in these valence bases with no counterpoise correction, which overbinds their saddles and complexes (by up to 26 kJ/mol, or 39%, in a few tests in MP2).", "thermal_terms": "Ideal gases at 1 bar, of rigid rotors with unscaled harmonic vibrations, each in one conformer. The entropy of modes under about 100 cm⁻¹ is damped by Grimme's formula. All the methods share these terms.", "rates": "Transition-state theory from the free reactants over each saddle, with Eckart's tunnelling. That is in series with their meeting, as hard spheres 5 Å across, and with the products' parting, by detailed balance with such a meeting (or for a single product, with its falling apart at kT/h). They're forward rates, in the limit of high pressure, with any complex in a steady state. An error of 10 kJ/mol changes one eightfold at 300 °C. The shared entropies' error can be tenfold too, and isn't in the spread."}, "known_errors": ["Against measurements on small molecules, ωB97M-V missed three of our five marks. Its reaction enthalpies are off by 7 kJ/mol on average (8%) in 27 cases with no transition metal, which passed, and by 20 (24%) in 14 with one, which missed. Its 16 rates of abstraction are off threefold on average, which passed. Its 12 other rates are off twentyfold, and their changes between like cases by 106%, which missed. The worst are its only two of transition metals: Ti(NMe2)4 with NH3 is ten million times too slow, for no known reason, and Fe(CO)4 with H2, which changes spin, 20,000 times too fast. Its 20 activation energies are off by 7 kJ/mol (42%), which missed. In that order CCSD(T), which lacks that Ti case, is off by 6%, 16%, elevenfold, eightfold and 21%. Four more cases have no calculated rate. Nearly all the rates are of silanes and germanes, and none is of Mo, W, Ru, Rh or Ir, nor of an exchange between centres, a silylation, an addition to an oxo or a transfer of O.", "In 47 random cases with a rate, most of them small, a separate search from other random starts gave one over ten times higher in 1 (2%), by 300,000 times, and over ten times lower in 2.", "DFT refines only the potential's lowest saddle for a stage, unless that fails. ", "No site's model was checked against a measurement on a surface. So a small difference between two sites may be chance."], "molecules": {"MoO2Br2": {"spin": "singlet", "reacting_bonds": ["Mo–Br 2.38 Å, order 1.03"], "charges_e": ["Mo +0.83"], "dipole_D": 1.25, "symmetry_number": 2}, "SiH(NH2)3": {"spin": "singlet", "reacting_bonds": ["Si–H 1.49 Å, order 0.95"], "charges_e": ["Si +0.42"], "dipole_D": 1.11, "symmetry_number": 1}, "MoH(O)2Br": {"spin": "singlet", "reacting_bonds": ["Mo–H 1.70 Å, order 0.93"], "charges_e": ["Mo +0.83"], "dipole_D": 1.61, "symmetry_number": 1}, "SiBr(NH2)3": {"spin": "singlet", "reacting_bonds": ["Si–Br 2.24 Å, order 1.05"], "charges_e": ["Si +0.43"], "dipole_D": 2.72, "symmetry_number": 1}}, "reaction_enthalpy_at_298_K_kJ_mol": {"ωB97M-V": 14.3, "PW6B95-D3(BJ)": 28.1, "PBE0-D3(BJ)": 25.8, "r²SCAN-D4": 32.9, "CCSD(T)": 28.4, "range": "18.6 kJ/mol, 72% of their mean size", "signs": "agree"}, "of_which_zero_point_kJ_mol": -2.6, "reaction_entropy_at_298_K_J_mol_K": 10.1, "ωB97M-V_reaction_free_energy_at_1_bar_kJ_mol": {"100 °C": 10.3, "200 °C": 9.0, "300 °C": 7.6, "400 °C": 6.1}, "paths": [{"whole_spin": "singlet", "tries": 224, "path": "The lowest found. A lower one may exist.", "stages": [{"repeated": "So it was repeated in ωB97X-V, which gave any structure and vibrations here. ", "saddle_between": "the reactants' complex and the products' complex, by descents on the potential, whose saddle is like this one", "imaginary_mode_cm-1": "111i", "enthalpy_over_the_free_reactants_at_298_K_kJ_mol": {"ωB97M-V": 19.9, "PW6B95-D3(BJ)": 13.0, "PBE0-D3(BJ)": 13.7, "r²SCAN-D4": 21.6, "range": "8.6 kJ/mol, 50% of their mean size", "signs": "agree"}, "of_which_zero_point_kJ_mol": 8.5, "entropy_at_298_K_J_mol_K": -200.6, "parting": ["Mo–Br 2.86 Å, order 0.44", "Si–H 1.72 Å, order 0.42"], "forming": ["Mo–H 1.81 Å, order 0.50", "Si–Br 2.54 Å, order 0.65"], "other_bonds_between_the_two": ["Mo–Si 2.89 Å, order 0.28", "Mo–N 2.40 Å, order 0.30"], "charge_on_the_first_reactants_atoms_e": -0.22, "structure_Å": "Mo 0.00 0.00 0.00; Br -2.68 -0.78 0.61; Br -0.61 2.33 0.47; O 0.55 -0.64 1.44; O 1.32 0.06 -1.02; N -0.81 -2.33 -2.81; H 0.19 -2.14 -2.85; H -1.00 -3.28 -3.08; Si -1.80 -1.54 -1.65; H -0.48 -1.65 -0.56; N -3.27 -2.34 -1.90; H -4.05 -2.27 -1.27; H -3.43 -2.91 -2.71; N -1.46 0.16 -1.90; H -2.18 0.84 -1.67; H -0.99 0.40 -2.76"}], "lowest_complexes_found": [{"what": "the products' complex", "enthalpy_over_the_free_reactants_at_298_K_kJ_mol": {"ωB97M-V": -91.4, "PW6B95-D3(BJ)": -79.9, "PBE0-D3(BJ)": -83.3, "r²SCAN-D4": -67.6, "range": "23.8 kJ/mol, 30% of their mean size", "signs": "agree"}, "entropy_at_298_K_J_mol_K": -197.1, "parting": ["Mo–Br 4.98 Å, order 0.00", "Si–H 2.54 Å, order 0.06"], "forming": ["Mo–H 1.72 Å, order 0.85", "Si–Br 2.20 Å, order 1.20"], "other_bonds_between_the_two": ["Mo–Si 3.04 Å, order 0.13", "Mo–N 2.43 Å, order 0.29", "Mo–N 2.43 Å, order 0.29"], "charge_on_the_first_reactants_atoms_e": -0.29}, {"what": "the reactants' complex", "enthalpy_over_the_free_reactants_at_298_K_kJ_mol": {"ωB97M-V": -66.2, "PW6B95-D3(BJ)": -63.3, "PBE0-D3(BJ)": -66.9, "r²SCAN-D4": -61.5, "range": "5.4 kJ/mol, 8% of their mean size", "signs": "agree"}, "entropy_at_298_K_J_mol_K": -180.6, "parting": ["Mo–Br 2.50 Å, order 0.91", "Si–H 1.48 Å, order 0.98"], "forming": ["Mo–H 3.41 Å, order 0.00", "Si–Br 3.84 Å, order 0.00"], "other_bonds_between_the_two": ["Mo–N 2.26 Å, order 0.49"], "charge_on_the_first_reactants_atoms_e": -0.24}]}], "rates": {"°C": [100, 200, 300, 400], "log10_rate_constant_cm3_per_molecule_and_s": {"ωB97M-V": [-19.7, -19.0, -18.6, -18.2], "PW6B95-D3(BJ)": [-18.8, -18.3, -17.9, -17.7], "PBE0-D3(BJ)": [-18.9, -18.4, -18.0, -17.7], "r²SCAN-D4": [-20.0, -19.2, -18.7, -18.4], "range": [1.2, 0.9, 0.8, 0.7]}, "ωB97M-V_log10_chance_per_collision": [-10.2, -9.5, -9.1, -8.8], "ωB97M-V_limited_at_300_°C_by": "a saddle", "ωB97M-V_tunnelling_factor_at_the_highest_saddle": [1.0, 1.0, 1.0, 1.0]}, "doubts": ["Some of these results are doubtful; see the notes after them."], "notes_on_the_results": {"doubts": ["The highest saddle is also held by another of the model's groups (Mo–N 2.40 Å, order 0.30). Unless that is a neighbouring group of the site itself, a surface may not offer it, so the saddle may lie too low."]}, "run_times": ["search over shapes, conformers and spins, with the learned potential OrbMol-v2, 4 runs (5 to 11 atoms): 15 to 40 s each on 4 vCPUs (AMD EPYC, Intel Xeon).", "ωB97X-D3(BJ) relaxations and vibrations, and single points in four functionals, in PySCF, 4 runs (5 to 11 atoms): 125 to 280 s each on 8 vCPUs (AMD EPYC, Intel Xeon).", "search for a reaction's path, with the learned potential OrbMol-v2, 2 runs (16 atoms): 404 to 599 s each on 16 vCPUs (AMD EPYC, Intel Xeon).", "ωB97X-D3(BJ) saddle search and vibrations, and single points in four functionals, in PySCF (16 atoms): 1,793 s on 16 vCPUs (AMD EPYC).", "ωB97X-V saddle search and vibrations, and single points in four functionals, in PySCF (16 atoms): 1,933 s on 32 vCPUs (AMD EPYC).", "ωB97X-D3(BJ) relaxation of a complex, its vibrations, and single points in four functionals, in PySCF, 2 runs (16 atoms): 1,813 to 1,872 s each on 16 vCPUs (AMD EPYC).", "CCSD(T) in a triple-zeta basis, and MP2 in that and a quadruple-zeta one, in PySCF, 3 runs (5 to 11 atoms): 273 to 796 s each on 8 vCPUs (AMD EPYC).", "CCSD(T) in a triple-zeta basis, and MP2 in that and a quadruple-zeta one, in PySCF (11 atoms): 594 s on 16 vCPUs (AMD EPYC)."]}